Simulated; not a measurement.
{"series": "On the (110) face of a copper(I) halide, a metal atom takes 2 NH₃", "what_changes": "the compound", "about": "These values are gathered from the members' own records, and the series may have further members that aren't given here. A pair of members is compared in the methods that have both. The methods disagree on it if two put it in opposite orders, each by more than any stated margin, and it's otherwise too close to tell if one is within that margin. Signs are counted likewise. A percentage is null where the mean size is within the margin. Agreement between methods doesn't show that they're right.", "quantities": [{"quantity": "the energy to take up the last ligand, in eV"}, {"quantity": "the energy for the atom to leave with its ligands, in eV"}, {"quantity": "the energy of the whole removal from this site, in eV"}, {"quantity": "the energy of the whole removal from the bulk crystal, in eV", "methods_and_checks": ["A model of a step in thermal atomic layer etching. Materials and reagents are varied systematically, so this pair needn't be a known or workable etch. Each value is the energy of its equation's right side less the left, so a large positive one is a very unfavourable step. What isn't in square brackets is a gas. Each gas is the one written molecule, though some would condense or form dimers, as those of Al and Ga do strongly. Plane-wave PAW DFT, with no zero-point terms. Learned potentials proposed the structures, r²SCAN+rVV10 converged them, and any other method is a single point on those. RPBE has no dispersion term, so can put a state that dispersion binds, as it does a large adsorbed molecule, far too high. This sort of step hasn't been checked against measurements on surfaces. With two or more ligands on the atom, one search alone can miss a far lower form. "], "members": [{"member": "CuBr", "note": "[Cu's share of the crystal] + 2 NH₃ → CuBr(NH₃)₂. Its own record lists a doubt.", "r²SCAN+rVV10": 0.24, "HSE06-D3(BJ)": 0.54, "rev-vdW-DF2": 0.12, "RPBE": -0.26, "ωB97M-V": 0.29}, {"member": "CuCl", "note": "[Cu's share of the crystal] + 2 NH₃ → CuCl(NH₃)₂. Its own record lists a doubt.", "r²SCAN+rVV10": 0.29, "HSE06-D3(BJ)": 0.49, "rev-vdW-DF2": 0.13, "RPBE": -0.25, "ωB97M-V": 0.29}], "agreement": {"margin": 0.03, "all methods but RPBE": {"on_each_member's_sign": {"agree": 2, "disagree": 0}, "on_each_pair's_order": {"agree": 0, "disagree": 1}}, "all methods": {"on_each_member's_sign": {"agree": 0, "disagree": 2}, "on_each_pair's_order": {"agree": 0, "disagree": 1}}, "HSE06-D3(BJ) against r²SCAN+rVV10": {"on_each_member's_sign": {"agree": 2, "disagree": 0}, "on_each_pair's_order": {"agree": 0, "disagree": 1}, "mean_difference": 0.25, "mean_absolute_difference_as_percent_of_the_mean_size": 94.3, "mean_absolute_difference_in_changes_between_members_as_percent_of_their_mean_size": 200.0}, "rev-vdW-DF2 against r²SCAN+rVV10": {"on_each_member's_sign": {"agree": 2, "disagree": 0}, "on_each_pair's_order": {"agree": 0, "disagree": 0, "too_close_to_tell": 1}, "mean_difference": -0.14, "mean_absolute_difference_as_percent_of_the_mean_size": 52.8, "mean_absolute_difference_in_changes_between_members_as_percent_of_their_mean_size": 80.0}, "ωB97M-V against r²SCAN+rVV10": {"on_each_member's_sign": {"agree": 2, "disagree": 0}, "on_each_pair's_order": {"agree": 0, "disagree": 0, "too_close_to_tell": 1}, "mean_difference": 0.025, "mean_absolute_difference_as_percent_of_the_mean_size": 9.4, "mean_absolute_difference_in_changes_between_members_as_percent_of_their_mean_size": 100.0}, "RPBE against r²SCAN+rVV10": {"on_each_member's_sign": {"agree": 0, "disagree": 2}, "on_each_pair's_order": {"agree": 0, "disagree": 0, "too_close_to_tell": 1}, "mean_difference": -0.52, "mean_absolute_difference_as_percent_of_the_mean_size": 196.2, "mean_absolute_difference_in_changes_between_members_as_percent_of_their_mean_size": 80.0}}}]}